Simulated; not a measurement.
{"formula": "CoTaS4", "space_group": "Pmn2_1", "property": "a calculation that gave no result", "of": {"calculation": "a switching path"}, "method": {"name": "a switching path, for the crystal as relaxed in r²SCAN+rVV10", "program": "The DFT code for the ground state"}, "caution": "The crystal's structure or ground state is in some doubt; see the notes after the results.", "structure": {"cell": {"a": 3.354, "b": 11.272, "c": 11.67}, "sites": [["Co", "2a", 0, 0.03, 0], ["Co", "2a", 0, 0.2285, 0.494], ["Ta", "2a", 0, 0.5557, 0.9906], ["Ta", "2a", 0, 0.7549, 0.503], ["S", "2a", 0, 0.0558, 0.4016], ["S", "2a", 0, 0.181, 0.8676], ["S", "2a", 0, 0.3563, 0.1136], ["S", "2a", 0, 0.3797, 0.6258], ["S", "2a", 0, 0.555, 0.3807], ["S", "2a", 0, 0.7139, 0.8671], ["S", "2a", 0, 0.8574, 0.0923], ["S", "2a", 0, 0.9127, 0.6273]], "relaxed_in": "r²SCAN+rVV10", "starting_structure": "a guess, made by putting other elements into another crystal's structure, and relaxing or resizing it with learned potentials"}, "ground_state": {"method": "r²SCAN+rVV10", "program": "dft", "energy_above_hull_meV_per_atom": 0, "magnetic_order": "none"}, "notes_on_the_results": {"notes": ["The polarisation would be the change from a reference, a non-polar structure halfway to the reversed crystal, and each near one that DFT was given couldn't be relaxed, or changed too far as it relaxed. The search went on to far references, which take a large shear, or a shift of over 1.2 Å for some atom or 0.56 Å as a root mean square. A far one, in space group Pmmn, lies 272 meV per atom above the crystal. It gives no polarisation, since it has no gap, or one under 0.15 eV, in r²SCAN+rVV10 (whose gaps are usually too narrow). Of three far references that were found, DFT was given only the one that a learned potential, PET-OMat, chose after relaxing each itself. No value here is the potential's.", "The remaining notes are on the crystal's structure and ground state.", "In r²SCAN+rVV10, a gap as narrow as this crystal's is often half the real one, or less."]}, "run_times": {"this_calculation": ["r²SCAN+rVV10 relaxation, 6 runs (24 atoms): from 20 s (198 k-points, 2 steps) to 99 s (192 k-points, 6 steps) on 16 vCPUs (AMD EPYC), summing to 5.9 min.", "The learned potential PET-OMat, screening of polarisation-switching paths (24 atoms, 3 paths): 36 s on 4 vCPUs (AMD EPYC).", "Together these used 97 vCPU-minutes."]}}